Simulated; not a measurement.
{"series": "Adsorption of Br on bare oxides", "what_changes": "the oxide", "about": "These values are gathered from the members' own records, and the series may have further members that aren't given here. A pair of members is compared in the methods that have both. The methods disagree on it if two put it in opposite orders, each by more than any stated margin, and it's otherwise too close to tell if one is within that margin. Signs are counted likewise. A percentage is null where the mean size is within the margin. Agreement between methods doesn't show that they're right.", "quantities": [{"quantity": "adsorption energy, in eV", "methods_and_checks": ["Plane-wave PAW DFT, with one adsorbate in a periodic slab's cell. A learned potential proposed the poses, r²SCAN+rVV10 relaxed the best, and the other functionals took its lowest structure, which they relaxed again on metals and left as it was elsewhere, so another form may be lower in them. Each value is for the lowest structure found in which the adsorbate stays whole, counted from the clean slab and the free adsorbate, and is negative for binding. A member that reacted in every start, or in effect in its lowest structure, is missing. Reactions weren't searched for and no barrier was calculated, so a member with no remark on a lower product may be only metastable too. Members can also differ in their cell, as each one's coverage shows, and unlike surfaces in their slab's thickness and in how fully they're ended."], "members": [{"member": "bare α-Al₂O₃(0001)", "note": "0.7 per nm²; Br bonded to the surface's Al at 2.31 Å; its class is unchecked against measurements", "r²SCAN+rVV10": -1.41, "rev-vdW-DF2": -1.48, "RPBE-D3": -1.44, "HSE06-D3": -1.04, "ωB97M-V": -0.53}, {"member": "bare anatase TiO₂(101)", "note": "0.9 per nm²; Br bonded to the surface's Ti at 2.73 Å; its class is unchecked against measurements", "r²SCAN+rVV10": -0.57, "rev-vdW-DF2": -0.55, "RPBE-D3": -0.38, "HSE06-D3": -0.53, "ωB97M-V": -0.3}, {"member": "bare monoclinic ZrO₂(-111)", "note": "0.8 per nm²; Br bonded to the surface's Zr at 2.87 Å; its class is unchecked against measurements", "r²SCAN+rVV10": -1.31, "rev-vdW-DF2": -1.22, "RPBE-D3": -0.99, "HSE06-D3": -1.25, "ωB97M-V": -0.92}, {"member": "bare monoclinic HfO₂(-111)", "note": "0.8 per nm²; Br bonded to the surface's Hf at 2.83 Å; its class is unchecked against measurements", "r²SCAN+rVV10": -1.3, "rev-vdW-DF2": -1.18, "RPBE-D3": -0.96, "HSE06-D3": -1.19, "ωB97M-V": -0.87}], "agreement": {"margin": 0.05, "all methods": {"on_each_member's_sign": {"agree": 4, "disagree": 0}, "on_each_pair's_order": {"agree": 3, "disagree": 2, "too_close_to_tell": 1}}, "rev-vdW-DF2 against r²SCAN+rVV10": {"on_each_member's_sign": {"agree": 4, "disagree": 0}, "on_each_pair's_order": {"agree": 5, "disagree": 0, "too_close_to_tell": 1}, "mean_difference": 0.04, "mean_absolute_difference_as_percent_of_the_mean_size": 6.5, "mean_absolute_difference_in_changes_between_members_as_percent_of_their_mean_size": 25.3}, "RPBE-D3 against r²SCAN+rVV10": {"on_each_member's_sign": {"agree": 4, "disagree": 0}, "on_each_pair's_order": {"agree": 5, "disagree": 0, "too_close_to_tell": 1}, "mean_difference": 0.205, "mean_absolute_difference_as_percent_of_the_mean_size": 19.2, "mean_absolute_difference_in_changes_between_members_as_percent_of_their_mean_size": 49.0}, "HSE06-D3 against r²SCAN+rVV10": {"on_each_member's_sign": {"agree": 4, "disagree": 0}, "on_each_pair's_order": {"agree": 3, "disagree": 2, "too_close_to_tell": 1}, "mean_difference": 0.145, "mean_absolute_difference_as_percent_of_the_mean_size": 12.6, "mean_absolute_difference_in_changes_between_members_as_percent_of_their_mean_size": 41.1}, "ωB97M-V against r²SCAN+rVV10": {"on_each_member's_sign": {"agree": 4, "disagree": 0}, "on_each_pair's_order": {"agree": 3, "disagree": 2, "too_close_to_tell": 1}, "mean_difference": 0.492, "mean_absolute_difference_as_percent_of_the_mean_size": 42.9, "mean_absolute_difference_in_changes_between_members_as_percent_of_their_mean_size": 73.9}}}]}